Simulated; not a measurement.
{"material": "Cmc2₁ K₂S₃(010) on Fm-3m MgS(100)", "family": "junctions of semiconductors and insulators", "design": {"substrate": "MgS", "film": "K2S3", "fit": 1}, "method": "One abrupt interface between two stoichiometric slabs in vacuum, at 0 K, with the film strained to the substrate. Indices are on the axes of each space group's standard setting. Each crystal was relaxed beforehand in r²SCAN+rVV10 in VASP. The learned potential PET-MAD ranked its faces and endings, and with D3 chose the arrangement, and but for magnetic metals and some other magnets set the film's thinning and inner displacements and each slab's far face, which DFT holds as they are. r²SCAN+rVV10 in our DFT code (PAW, 480 eV, dipole correction) relaxed up to 6 Å on each side of the interface, and the same atoms of each slab alone, for up to three pairs of endings. The values are those of the pair with the highest work of separation less the cost of its two cuts, which is the potential's less what the bare slabs gain in DFT. Band edges are those of the unstrained bulk crystals in HSE06, plus any spin–orbit shift from r²SCAN in VASP, lined up by the atoms' potentials in each slab's middle, and followed to the interface along any field there.", "check_against_measurements": {"summary": "The valence offsets were compared with published measurements on 103 pairs, whatever face was measured, and the conduction offsets on 40, many of them derived from measured gaps. They were 0.91 and 0.93 eV off (root mean square). Half of the valence offsets were within 0.38 eV, but 19 missed by over 1 eV, and the worst by 3.9 eV. Sorted afterwards, those with a face that is said to be made neutral by a partly filled plane, or with a warning of a field, did no better than predicting no change, and those with a gap of over 6 eV were about 1.2 eV off. The work and the dipole are unchecked. About a fifth of the library was added after this comparison: most of its magnets, ordered alloys and semimetals, every crystal of over 24 atoms, and those with Pr, Nd or a noble gas.", "properties": {"valence offset": {"bar": "missed, with a mean error in a change of 0.92 eV, against a bar of 0.35 and 1.76 for predicting no change", "least_change_taken_as_resolved": "0.95 eV"}, "conduction offset": {"bar": "missed, with a mean error in a change of 0.70 eV, against a bar of 0.35 and 1.42 for predicting no change", "least_change_taken_as_resolved": "0.95 eV"}}}, "known_limit": "Our DFT code often warns that a k-mesh, which is shifted off Γ, lacks the crystal's symmetry. For 107 bulk crystals with that warning, the HSE06 gaps were within 0.1 eV of VASP's. Its effect on the slabs is untested.", "warnings": ["Nothing tests how far the two crystals would react in time, or whether this interface could be grown. Other faces, endings or oxygen contents can give very different values."], "substrate": {"formula": "MgS", "space_group": "Fm-3m", "lattice_lengths_A": [5.18, 5.18, 5.18], "face": "(100)", "cells_in_the_ending": 1, "outer_planes_before_relaxing": "MgS, MgS at 2.6 Å", "on_the_relaxed_bare_face": "each element's outermost atom lies at a depth of 0.0 Å for S and 0.2 Å for Mg", "hse06_gap_eV": 3.83, "r2scan_rvv10_gap_without_spin_orbit_coupling_eV": 3.46, "spin_orbit_coupling_included": false, "bare_ionisation_energy_eV": 6.0, "bare_electron_affinity_eV": 2.17}, "film": {"formula": "K2S3", "space_group": "Cmc2_1", "lattice_lengths_A": [7.272, 9.871, 7.346], "face": "(010)", "cells_in_the_ending": 1, "outer_planes_before_relaxing": "K, K at 0.3 Å, S₂ at 0.8 Å, S at 1.3 Å", "on_the_relaxed_bare_face": "each element's outermost atom lies at a depth of 0.0 Å for K and 0.6 Å for S", "note": "The lattice lengths are the unstrained crystal's, and the bare levels the strained film's.", "hse06_gap_eV": 2.37, "r2scan_rvv10_gap_without_spin_orbit_coupling_eV": 1.57, "spin_orbit_coupling_included": false, "bare_ionisation_energy_eV": 3.65, "bare_electron_affinity_eV": 1.28}, "fit": "1 cell of K₂S₃(010) on 4 of MgS(100), with [001] along [011], in 53.7 Å² and 96 atoms; the film is strained by +0.7% and −0.3% in the plane and +0.1% along its normal", "values": {"valence_offset_eV": 0.29, "conduction_offset_eV": -1.18, "work_of_separation_J_per_m2": 0.52, "shortest_distance_across_A": 2.75, "interface_dipole_eV": -2.06, "alignment": "straddling (type I), with the lower conduction edge in K₂S₃ and the higher valence edge in K₂S₃"}, "standard_errors": {}, "definitions": {"valence_offset_eV": "The film's valence edge less the substrate's.", "conduction_offset_eV": "The film's conduction edge less the substrate's.", "work_of_separation_J_per_m2": "The energy to part the interface into two relaxed slabs, with the film still strained.", "shortest_distance_across_A": "The shortest distance between an atom of the substrate and one of the film.", "interface_dipole_eV": "How far joining raises the film's levels against the substrate's, from where a common vacuum level puts them."}, "search": ["the learned potential PET-MAD, with D3's dispersion, relaxed 32 placings of 2 pairs of endings, and has a work of separation of 0.56 J/m² for this one", "MgS ends, before relaxing and in one cell of its face, in MgS, MgS at 2.6 Å", "K₂S₃ ends, before relaxing and in one cell of its face, in K, K at 0.3 Å, S₂ at 0.8 Å, S at 1.3 Å"], "other_endings": ["in the same DFT with K₂S₃ ending in S, S₂ at 0.5 Å, K₂ at 1.1 Å, K₂ at 2.9 Å, which ranks 0.11 J/m² behind: valence offset −0.16 eV, conduction offset −1.62 eV, dipole −0.71 eV and work of separation 0.41 J/m², with a bare ionisation energy of 5.45 eV for K₂S₃ and S–Mg nearest across (its joined cell's furthest atom, of K, moved 0.63 Å)"], "bonding": "shortest distance across 2.75 Å (S–Mg, the film's atom first); contacts within 1.17 times their covalent radii and 0.7 Å of both atoms' shortest: S–Mg 3.7 per nm² at 2.75 Å, K–S 3.7 per nm² at 2.92–3.05 Å, K–Mg 3.7 per nm² at 3.67 Å", "structure": {"cell_A": [[7.326, 0.0, 0.0], [0.0, 7.326, 0.0], [0.0, 0.0, 50.4]], "symbols": "Mg S Mg S Mg S Mg S Mg S Mg S Mg S Mg S Mg S Mg S Mg S Mg S Mg S Mg S Mg S Mg S Mg S Mg S Mg S Mg S Mg S Mg S Mg S Mg S Mg S Mg S Mg S Mg S K K S S S S S S K K K K S S S S S S K K K K S S S S S S K K K K S S S S S S K K", "substrate_atoms": 56, "positions_from_the_learned_potential_A": [[3.66, 3.66, 7.29], [1.83, 1.83, 7.11], [1.83, 1.83, 9.72], [7.33, 3.66, 9.8], [0.0, 0.0, 12.36], [1.83, 1.83, 12.36], [1.83, 1.83, 14.95], [3.66, 0.0, 14.95], [0.0, 0.0, 17.54], [1.83, 1.83, 17.54], [1.78, 1.84, 20.13], [7.32, 0.0, 20.19], [7.32, 7.3, 22.95], [1.84, 1.84, 22.69], [3.66, 7.32, 7.29], [1.83, 5.49, 7.11], [1.83, 5.49, 9.72], [7.33, 7.32, 9.8], [0.0, 3.66, 12.36], [1.83, 5.49, 12.36], [1.83, 5.49, 14.95], [3.66, 3.66, 14.95], [0.0, 3.66, 17.54], [1.83, 5.49, 17.54], [1.8, 5.5, 20.2], [7.32, 3.67, 20.19], [0.0, 3.7, 22.95], [1.94, 5.5, 22.84], [7.32, 3.66, 7.29], [5.49, 1.83, 7.11], [5.49, 1.83, 9.72], [3.66, 3.66, 9.8], [3.66, 0.0, 12.36], [5.49, 1.83, 12.36], [5.49, 1.83, 14.95], [7.33, 0.0, 14.95], [3.66, 0.0, 17.54], [5.49, 1.83, 17.54], [5.54, 1.84, 20.2], [3.67, 0.01, 20.05], [3.67, 0.02, 22.47], [5.42, 1.84, 22.91], [7.32, 7.32, 7.29], [5.49, 5.49, 7.11], [5.49, 5.49, 9.72], [3.66, 7.32, 9.8], [3.66, 3.66, 12.36], [5.49, 5.49, 12.36], [5.49, 5.49, 14.95], [7.33, 3.66, 14.95], [3.66, 3.66, 17.54], [5.49, 5.49, 17.54], [5.53, 5.5, 20.14], [3.67, 3.66, 20.05], [3.67, 3.66, 22.47], [5.46, 5.5, 22.71], [5.94, 1.83, 43.29], [0.95, 5.5, 43.13], [3.61, 7.17, 42.7], [3.62, 3.83, 42.68], [4.79, 5.5, 42.26], [1.12, 1.84, 41.34], [7.27, 0.16, 40.9], [7.27, 3.51, 40.9], [4.38, 1.83, 40.3], [2.49, 5.49, 40.02], [6.09, 5.5, 38.56], [0.78, 1.85, 38.26], [3.64, 3.5, 37.72], [3.57, 0.16, 37.71], [4.78, 1.81, 37.27], [1.11, 5.47, 36.38], [7.23, 3.82, 35.94], [7.3, 7.17, 35.94], [4.44, 5.51, 35.4], [2.43, 1.84, 35.09], [6.09, 1.84, 33.62], [0.78, 5.51, 33.32], [3.64, 7.17, 32.78], [3.57, 3.82, 32.77], [4.78, 5.47, 32.33], [1.11, 1.81, 31.44], [7.23, 0.16, 31.0], [7.3, 3.5, 31.0], [4.44, 1.84, 30.46], [2.44, 5.51, 30.22], [6.14, 5.48, 28.64], [0.66, 1.82, 28.32], [3.62, 3.52, 27.92], [3.63, 0.15, 27.93], [4.78, 1.84, 27.44], [0.97, 5.5, 26.28], [7.23, 3.81, 25.67], [7.23, 7.19, 25.67], [4.38, 5.49, 25.56], [2.42, 1.83, 25.54]], "relaxed_positions_A": [[3.66, 3.66, 7.29], [1.83, 1.83, 7.11], [1.83, 1.83, 9.72], [7.33, 3.66, 9.8], [0.0, 0.0, 12.36], [1.83, 1.83, 12.36], [1.83, 1.83, 14.95], [3.66, 0.0, 14.95], [0.0, 0.0, 17.54], [1.83, 1.83, 17.54], [1.79, 1.83, 20.13], [7.32, 0.0, 20.2], [7.32, 7.3, 22.96], [1.83, 1.84, 22.7], [3.66, 7.32, 7.29], [1.83, 5.49, 7.11], [1.83, 5.49, 9.72], [7.33, 7.32, 9.8], [0.0, 3.66, 12.36], [1.83, 5.49, 12.36], [1.83, 5.49, 14.95], [3.66, 3.66, 14.95], [0.0, 3.66, 17.54], [1.83, 5.49, 17.54], [1.8, 5.5, 20.2], [7.32, 3.67, 20.2], [-0.01, 3.7, 22.96], [1.93, 5.5, 22.85], [7.32, 3.66, 7.29], [5.49, 1.83, 7.11], [5.49, 1.83, 9.72], [3.66, 3.66, 9.8], [3.66, 0.0, 12.36], [5.49, 1.83, 12.36], [5.49, 1.83, 14.95], [7.33, 0.0, 14.95], [3.66, 0.0, 17.54], [5.49, 1.83, 17.54], [5.54, 1.83, 20.2], [3.67, 0.01, 20.06], [3.67, 0.02, 22.47], [5.42, 1.83, 22.93], [7.32, 7.32, 7.29], [5.49, 5.49, 7.11], [5.49, 5.49, 9.72], [3.66, 7.32, 9.8], [3.66, 3.66, 12.36], [5.49, 5.49, 12.36], [5.49, 5.49, 14.95], [7.33, 3.66, 14.95], [3.66, 3.66, 17.54], [5.49, 5.49, 17.54], [5.53, 5.5, 20.14], [3.67, 3.66, 20.06], [3.67, 3.65, 22.47], [5.46, 5.5, 22.73], [5.94, 1.83, 43.32], [0.96, 5.49, 43.16], [3.62, 7.17, 42.72], [3.62, 3.83, 42.71], [4.79, 5.5, 42.29], [1.12, 1.83, 41.37], [7.27, 0.15, 40.92], [7.27, 3.51, 40.92], [4.38, 1.82, 40.33], [2.5, 5.48, 40.04], [6.1, 5.5, 38.59], [0.78, 1.84, 38.28], [3.64, 3.5, 37.74], [3.57, 0.16, 37.74], [4.78, 1.81, 37.3], [1.12, 5.47, 36.41], [7.23, 3.82, 35.97], [7.3, 7.16, 35.96], [4.44, 5.5, 35.42], [2.44, 1.83, 35.11], [6.1, 1.84, 33.65], [0.78, 5.51, 33.34], [3.64, 7.16, 32.8], [3.57, 3.82, 32.8], [4.78, 5.47, 32.36], [1.12, 1.8, 31.47], [7.23, 0.16, 31.03], [7.3, 3.5, 31.02], [4.44, 1.84, 30.48], [2.45, 5.51, 30.22], [6.15, 5.48, 28.61], [0.66, 1.83, 28.33], [3.62, 3.52, 27.96], [3.63, 0.15, 27.96], [4.78, 1.84, 27.46], [0.99, 5.5, 26.3], [7.24, 3.81, 25.7], [7.23, 7.19, 25.7], [4.35, 5.5, 25.57], [2.44, 1.83, 25.56]], "largest_force_eV_per_A": 0.038}, "run_times": ["structure search with the learned potential PET-MAD and D3 (96 atoms): 107 s on 16 vCPUs (Intel Xeon).", "r²SCAN+rVV10 potentials and edges of a bulk crystal in our DFT code, 2 runs (2 to 10 atoms): 3 to 6 s each on 16 vCPUs (AMD EPYC).", "HSE06 band edges of a bulk crystal in our DFT code, 2 runs (2 to 10 atoms): 4 to 12 s each on 16 vCPUs (AMD EPYC).", "r²SCAN+rVV10 relaxation of a slab in our DFT code, 5 runs (40 to 96 atoms): 25 to 69 s each on 16 vCPUs (AMD EPYC).", "r²SCAN+rVV10 single point of a slab in our DFT code, 5 runs (40 to 96 atoms): 29 to 108 s each on 16 vCPUs (AMD EPYC, Intel Xeon)."]}